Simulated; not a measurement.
{"formula": "La3PdN", "space_group": "Pnma", "property": "Bader charges", "method": {"name": "r²SCAN, with Bader's analysis of the density", "program": "our DFT code", "known_error": "In our tests on over 100 crystals, our DFT code's and VASP's mean charges of an element differed by 0.01 e in the median, and by about 0.3 e at most, in perchlorates, where our DFT code's match a calculation with all the electrons."}, "notes": ["A Bader charge is not an oxidation state: in a salt it's usually smaller, and in an alloy it also counts how the atoms share the space.", "Our own script averages the atoms' charges, and gives any maximum of the density on a bond between two like atoms of a non-metal or metalloid to those atoms.", "Electrons between the atoms, as in an electride, count as an atom's unless the density has a maximum there."], "structure": {"cell": {"a": 7.189, "b": 10.041, "c": 6.906}, "sites": [["La", "4c", 0.0348, 0.25, 0.0988], ["La", "8d", 0.1964, 0.0512, 0.6935], ["Pd", "4c", 0.4336, 0.25, 0.9713], ["N", "4a", 0, 0, 0]], "relaxed_in": "r²SCAN", "starting_structure": "a guess, made by putting other elements into another crystal's structure, and relaxing or resizing it with learned potentials"}, "values": {"mean_charges_e": {"La": 1.29, "Pd": -2.04, "N": -1.82}, "mean_basin_volumes_Å3": {"La": 24.7, "Pd": 34.6, "N": 15.8}}, "ground_state": {"method": "r²SCAN", "program": "our DFT code", "energy_above_hull_meV_per_atom": 0, "magnetic_order": "none"}, "run_times": {"this_property": ["Our DFT code, r²SCAN single point with Bader charges (20 atoms, 200 k-points): 33 s on 16 vCPUs (AMD EPYC)."]}}